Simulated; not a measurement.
{"series": "Wet etching by OH⁻, with 3 further water molecules: A bond on an edge of a ten-atom cage cut from silicon and capped with H, as on a (100) face", "what_changes": "the centre's groups", "about": "These values are gathered from the members' own records, and the series may have further members that aren't given here. A pair of members is compared in the methods that have both. The methods disagree on it if two put it in opposite orders, each by more than any stated margin, and it's otherwise too close to tell if one is within that margin. Signs are counted likewise. A percentage is null where the mean size is within the margin. Agreement between methods doesn't show that they're right.", "quantities": [{"quantity": "the free-energy barrier at 25 °C, in kJ/mol, as the largest rise from the separate reactants, their complex or an intermediate", "methods_and_checks": ["Each cluster is a free molecule, whose name gives the bond that breaks after a dash, or as atoms 1 and 2 of its SMILES, and one step's rate isn't a film's etch rate. The functionals' values are def2-TZVPD single points by PySCF 2.15.1, in SMD water unless another continuum is named, on B3LYP-D4's structures, which a learned potential proposed, and with B3LYP-D4's vibrations. Any CCSD(T) is Psi4 1.11's DLPNO, with MP2's correction to the basis limit and ωB97M-V's solvation. The separate reactants are the cluster alone, and the etchant with its waters, each at 1 mol/L but for water, which is pure. Every method's barrier is along the path whose top is the lowest found by ωB97M-V, though it may start from a minimum beside that path, and every method's highest free energy is on that same path, which needn't be the lowest by the other methods. These calculations missed their check against measurements. ωB97M-V's barriers are 13 kJ/mol (17%) off on average for molecules in water, and order 49 of 53 clearly different pairs rightly, but its differences are about as far off as the measured ones are large. Against films' etch rates it's 27 kJ/mol (30%) off for Si, Ge and their compounds, and 44 (54%) too low for metals' oxides. It orders only 24 of 35 clear pairs of films rightly, and wrongly makes nitride faster than silica in dilute HF, and Ge slower than Si in H₂O₂.", "Water's own path also runs in such a bath, so a barrier above water's doesn't mean that this etchant slows the step."], "members": [{"member": "SiH₂–Si on an edge of a ten-atom cage cut from silicon and capped with H, as on a (100) face", "note": "Associative.", "ωB97M-V": 50.3, "PBE0-D3(BJ)": 57.7, "r²SCAN-D4": 52.5, "LC-ωPBE-D3(BJ)": 67.5, "ωB97M-V in C-PCM": 45.2}, {"member": "SiH(OH)–Si on an edge of a ten-atom cage cut from silicon and capped with H, as on a (100) face", "note": "Associative.", "ωB97M-V": 57.0, "PBE0-D3(BJ)": 65.8, "r²SCAN-D4": 60.0, "LC-ωPBE-D3(BJ)": 59.9, "ωB97M-V in C-PCM": 56.5}, {"member": "SiHF–Si on an edge of a ten-atom cage cut from silicon and capped with H, as on a (100) face", "note": "Associative. Its record lists a doubt.", "ωB97M-V": 37.5, "PBE0-D3(BJ)": 47.1, "r²SCAN-D4": 39.4, "LC-ωPBE-D3(BJ)": 44.2, "ωB97M-V in C-PCM": 38.6}, {"member": "Si(OH)₂–Si on an edge of a ten-atom cage cut from silicon and capped with H, as on a (100) face", "note": "Associative.", "ωB97M-V": 61.1, "PBE0-D3(BJ)": 67.0, "r²SCAN-D4": 62.6, "LC-ωPBE-D3(BJ)": 65.7, "ωB97M-V in C-PCM": 53.9}, {"member": "Si(OH)F–Si on an edge of a ten-atom cage cut from silicon and capped with H, as on a (100) face", "note": "Associative.", "ωB97M-V": 59.2, "PBE0-D3(BJ)": 67.0, "r²SCAN-D4": 61.7, "LC-ωPBE-D3(BJ)": 61.6, "ωB97M-V in C-PCM": 53.0}, {"member": "SiF₂–Si on an edge of a ten-atom cage cut from silicon and capped with H, as on a (100) face", "note": "Associative. Its record lists a doubt.", "ωB97M-V": 38.6, "PBE0-D3(BJ)": 45.7, "r²SCAN-D4": 39.0, "LC-ωPBE-D3(BJ)": 44.1, "ωB97M-V in C-PCM": 43.7}], "agreement": {"margin": 4.0, "all methods": {"on_each_member's_sign": {"agree": 6, "disagree": 0}, "on_each_pair's_order": {"agree": 7, "disagree": 2, "too_close_to_tell": 6}}, "PBE0-D3(BJ) against ωB97M-V": {"on_each_member's_sign": {"agree": 6, "disagree": 0}, "on_each_pair's_order": {"agree": 11, "disagree": 0, "too_close_to_tell": 4}, "mean_difference": 7.77, "mean_absolute_difference_as_percent_of_the_mean_size": 15.3, "mean_absolute_difference_in_changes_between_members_as_percent_of_their_mean_size": 12.9}, "r²SCAN-D4 against ωB97M-V": {"on_each_member's_sign": {"agree": 6, "disagree": 0}, "on_each_pair's_order": {"agree": 11, "disagree": 0, "too_close_to_tell": 4}, "mean_difference": 1.92, "mean_absolute_difference_as_percent_of_the_mean_size": 3.8, "mean_absolute_difference_in_changes_between_members_as_percent_of_their_mean_size": 8.7}, "LC-ωPBE-D3(BJ) against ωB97M-V": {"on_each_member's_sign": {"agree": 6, "disagree": 0}, "on_each_pair's_order": {"agree": 9, "disagree": 2, "too_close_to_tell": 4}, "mean_difference": 6.55, "mean_absolute_difference_as_percent_of_the_mean_size": 12.9, "mean_absolute_difference_in_changes_between_members_as_percent_of_their_mean_size": 46.3}, "ωB97M-V in C-PCM against ωB97M-V": {"on_each_member's_sign": {"agree": 6, "disagree": 0}, "on_each_pair's_order": {"agree": 10, "disagree": 0, "too_close_to_tell": 5}, "mean_difference": -2.13, "mean_absolute_difference_as_percent_of_the_mean_size": 8.3, "mean_absolute_difference_in_changes_between_members_as_percent_of_their_mean_size": 47.2}}}, {"quantity": "the path's highest free energy above the separate reactants at 25 °C, in kJ/mol", "methods_and_checks": ["Each cluster is a free molecule, whose name gives the bond that breaks after a dash, or as atoms 1 and 2 of its SMILES, and one step's rate isn't a film's etch rate. The functionals' values are def2-TZVPD single points by PySCF 2.15.1, in SMD water unless another continuum is named, on B3LYP-D4's structures, which a learned potential proposed, and with B3LYP-D4's vibrations. Any CCSD(T) is Psi4 1.11's DLPNO, with MP2's correction to the basis limit and ωB97M-V's solvation. The separate reactants are the cluster alone, and the etchant with its waters, each at 1 mol/L but for water, which is pure. Every method's barrier is along the path whose top is the lowest found by ωB97M-V, though it may start from a minimum beside that path, and every method's highest free energy is on that same path, which needn't be the lowest by the other methods. These calculations missed their check against measurements. ωB97M-V's barriers are 13 kJ/mol (17%) off on average for molecules in water, and order 49 of 53 clearly different pairs rightly, but its differences are about as far off as the measured ones are large. Against films' etch rates it's 27 kJ/mol (30%) off for Si, Ge and their compounds, and 44 (54%) too low for metals' oxides. It orders only 24 of 35 clear pairs of films rightly, and wrongly makes nitride faster than silica in dilute HF, and Ge slower than Si in H₂O₂.", "Water's own path also runs in such a bath, so a barrier above water's doesn't mean that this etchant slows the step."], "members": [{"member": "SiH₂–Si on an edge of a ten-atom cage cut from silicon and capped with H, as on a (100) face", "ωB97M-V": 50.3, "PBE0-D3(BJ)": 57.7, "r²SCAN-D4": 52.5, "LC-ωPBE-D3(BJ)": 67.5, "ωB97M-V in C-PCM": 45.2}, {"member": "SiH(OH)–Si on an edge of a ten-atom cage cut from silicon and capped with H, as on a (100) face", "ωB97M-V": 36.6, "PBE0-D3(BJ)": 43.5, "r²SCAN-D4": 34.7, "LC-ωPBE-D3(BJ)": 43.9, "ωB97M-V in C-PCM": 35.4}, {"member": "SiHF–Si on an edge of a ten-atom cage cut from silicon and capped with H, as on a (100) face", "ωB97M-V": 37.5, "PBE0-D3(BJ)": 47.1, "r²SCAN-D4": 39.4, "LC-ωPBE-D3(BJ)": 44.2, "ωB97M-V in C-PCM": 38.6}, {"member": "Si(OH)₂–Si on an edge of a ten-atom cage cut from silicon and capped with H, as on a (100) face", "ωB97M-V": 37.4, "PBE0-D3(BJ)": 41.7, "r²SCAN-D4": 33.2, "LC-ωPBE-D3(BJ)": 47.6, "ωB97M-V in C-PCM": 29.6}, {"member": "Si(OH)F–Si on an edge of a ten-atom cage cut from silicon and capped with H, as on a (100) face", "ωB97M-V": 28.1, "PBE0-D3(BJ)": 35.3, "r²SCAN-D4": 27.3, "LC-ωPBE-D3(BJ)": 35.3, "ωB97M-V in C-PCM": 23.6}, {"member": "SiF₂–Si on an edge of a ten-atom cage cut from silicon and capped with H, as on a (100) face", "ωB97M-V": 38.6, "PBE0-D3(BJ)": 45.7, "r²SCAN-D4": 39.0, "LC-ωPBE-D3(BJ)": 44.1, "ωB97M-V in C-PCM": 43.7}], "agreement": {"margin": 4.0, "all methods": {"on_each_member's_sign": {"agree": 6, "disagree": 0}, "on_each_pair's_order": {"agree": 8, "disagree": 0, "too_close_to_tell": 7}}, "PBE0-D3(BJ) against ωB97M-V": {"on_each_member's_sign": {"agree": 6, "disagree": 0}, "on_each_pair's_order": {"agree": 9, "disagree": 0, "too_close_to_tell": 6}, "mean_difference": 7.08, "mean_absolute_difference_as_percent_of_the_mean_size": 18.6, "mean_absolute_difference_in_changes_between_members_as_percent_of_their_mean_size": 24.0}, "r²SCAN-D4 against ωB97M-V": {"on_each_member's_sign": {"agree": 6, "disagree": 0}, "on_each_pair's_order": {"agree": 9, "disagree": 0, "too_close_to_tell": 6}, "mean_difference": -0.4, "mean_absolute_difference_as_percent_of_the_mean_size": 5.0, "mean_absolute_difference_in_changes_between_members_as_percent_of_their_mean_size": 38.1}, "LC-ωPBE-D3(BJ) against ωB97M-V": {"on_each_member's_sign": {"agree": 6, "disagree": 0}, "on_each_pair's_order": {"agree": 9, "disagree": 0, "too_close_to_tell": 6}, "mean_difference": 9.02, "mean_absolute_difference_as_percent_of_the_mean_size": 23.7, "mean_absolute_difference_in_changes_between_members_as_percent_of_their_mean_size": 59.0}, "ωB97M-V in C-PCM against ωB97M-V": {"on_each_member's_sign": {"agree": 6, "disagree": 0}, "on_each_pair's_order": {"agree": 8, "disagree": 0, "too_close_to_tell": 7}, "mean_difference": -2.07, "mean_absolute_difference_as_percent_of_the_mean_size": 10.9, "mean_absolute_difference_in_changes_between_members_as_percent_of_their_mean_size": 73.8}}}]}